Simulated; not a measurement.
{"material": "Pm-3m TlCl(110) on P2₁/c La₂SiO₅(010)", "family": "junctions of semiconductors and insulators", "design": {"substrate": "La2SiO5", "film": "TlCl", "fit": 1}, "method": "One abrupt interface between two stoichiometric slabs in vacuum, at 0 K, with the film strained to the substrate. Indices are on the axes of each space group's standard setting. Each crystal was relaxed beforehand in r²SCAN+rVV10 in VASP. The learned potential PET-MAD ranked its faces and endings, and with D3 chose the arrangement, and but for magnetic metals and some other magnets set the film's thinning and inner displacements and each slab's far face, which DFT holds as they are. r²SCAN+rVV10 in our DFT code (PAW, 480 eV, dipole correction) relaxed up to 6 Å on each side of the interface, and the same atoms of each slab alone, for up to three pairs of endings. The values are those of the pair with the highest work of separation less the cost of its two cuts, which is the potential's less what the bare slabs gain in DFT. Band edges are those of the unstrained bulk crystals in HSE06, plus any spin–orbit shift, lined up by the atoms' potentials in each slab's middle, and followed to the interface along any field there. The spin–orbit shifts of TlCl are HSE06's own, on that build. They're how far the whole zone's edges move, against the mean potential, when the coupling is turned on. The spin–orbit shifts of La₂SiO₅ are from r²SCAN in VASP.", "check_against_measurements": {"summary": "The valence offsets were compared with published measurements on 103 pairs, whatever face was measured, and the conduction offsets on 40, many of them derived from measured gaps. They were 0.91 and 0.93 eV off (root mean square). Half of the valence offsets were within 0.38 eV, but 19 missed by over 1 eV, and the worst by 3.9 eV. Sorted afterwards, those with a face that is said to be made neutral by a partly filled plane, or with a warning of a field, did no better than predicting no change, and those with a gap of over 6 eV were about 1.2 eV off. The work and the dipole are unchecked. About a fifth of the library was added after this comparison: most of its magnets, ordered alloys and semimetals, every crystal of over 24 atoms, and those with Pr, Nd or a noble gas.", "properties": {"valence offset": {"bar": "missed, with a mean error in a change of 0.92 eV, against a bar of 0.35 and 1.76 for predicting no change", "least_change_taken_as_resolved": "0.95 eV"}, "conduction offset": {"bar": "missed, with a mean error in a change of 0.70 eV, against a bar of 0.35 and 1.42 for predicting no change", "least_change_taken_as_resolved": "0.95 eV"}}}, "warnings": ["Only those faces of La₂SiO₅ that have small cells were tried, so it may have one of lower energy.", "Nothing tests how far the two crystals would react in time, or whether this interface could be grown. Other faces, endings or oxygen contents can give very different values."], "caution": "Some of these results are doubtful; see the notes after them.", "substrate": {"formula": "La2SiO5", "space_group": "P2_1/c", "lattice_lengths_A": [9.279, 7.502, 7.012], "face": "(010)", "cells_in_the_ending": 1, "outer_planes_before_relaxing": "O, La₂O₂ at 0.8 Å, SiO at 1.3 Å, O at 1.6 Å", "on_the_relaxed_bare_face": "each element's outermost atom lies at a depth of 0.0 Å for O, 0.9 Å for La and 1.2 Å for Si", "hse06_gap_eV": 6.24, "r2scan_rvv10_gap_without_spin_orbit_coupling_eV": 5.07, "spin_orbit_coupling_included": true, "bare_ionisation_energy_eV": 6.88, "bare_electron_affinity_eV": 0.64}, "film": {"formula": "TlCl", "space_group": "Pm-3m", "lattice_lengths_A": [3.796, 3.796, 3.796], "face": "(110)", "cells_in_the_ending": 1, "outer_planes_before_relaxing": "TlCl, TlCl at 2.7 Å", "on_the_relaxed_bare_face": "each element's outermost atom lies at a depth of 0.0 Å for Tl and 0.0 Å for Cl", "note": "The lattice lengths are the unstrained crystal's, and the bare levels the strained film's.", "hse06_gap_eV": 2.22, "r2scan_rvv10_gap_without_spin_orbit_coupling_eV": 2.37, "spin_orbit_coupling_included": true, "bare_ionisation_energy_eV": 6.05, "bare_electron_affinity_eV": 3.83}, "fit": "9 cells of TlCl(110) on 3 of La₂SiO₅(010), with [1-1-2] along [101], in 185.0 Å² and 366 atoms; the film is strained by +4.8% and −3.8% in the plane and −0.2% along its normal", "values": {"valence_offset_eV": 1.12, "conduction_offset_eV": -2.9, "work_of_separation_J_per_m2": 0.79, "shortest_distance_across_A": 2.42, "interface_dipole_eV": 0.3, "alignment": "straddling (type I), with the lower conduction edge in TlCl and the higher valence edge in TlCl"}, "standard_errors": {}, "definitions": {"valence_offset_eV": "The film's valence edge less the substrate's.", "conduction_offset_eV": "The film's conduction edge less the substrate's.", "work_of_separation_J_per_m2": "The energy to part the interface into two relaxed slabs, with the film still strained.", "shortest_distance_across_A": "The shortest distance between an atom of the substrate and one of the film.", "interface_dipole_eV": "How far joining raises the film's levels against the substrate's, from where a common vacuum level puts them."}, "search": ["the learned potential PET-MAD, with D3's dispersion, relaxed 32 placings, and has a work of separation of 0.82 J/m² for this one", "La₂SiO₅ ends, before relaxing and in one cell of its face, in O, La₂O₂ at 0.8 Å, SiO at 1.3 Å, O at 1.6 Å", "TlCl ends, before relaxing and in one cell of its face, in TlCl, TlCl at 2.7 Å"], "other_endings": [], "bonding": "shortest distance across 2.42 Å (Tl–O, the film's atom first); contacts within 1.17 times their covalent radii and 0.7 Å of both atoms' shortest: Tl–O 1.6 per nm² at 2.42–2.44 Å, Cl–La 5.9 per nm² at 2.86–3.35 Å, Tl–La 1.1 per nm² at 3.67–3.70 Å", "structure": {"cell_A": [[4.05, 8.794, 0.0], [-16.985, 8.794, 0.0], [0.0, 0.0, 50.4]], "symbols": "O La O O La Si O O O O Si La O O La O O La O O La Si O O O O Si La O O La O O La O O La Si O O O O Si La O O La O O La O O La Si O O O O Si La O O La O O La O O La Si O O O O Si La O O La O O La O O La Si O O O O Si La O O La O O La O O La Si O O O O Si La O O La O O La O O La Si O O O O Si La O O La O O La O O La Si O O O O Si La O O La O O La O O La Si O O O O Si La O O La O O La O O La Si O O O O Si La O O La O O La O O La Si O O O O Si La O O La O O La O O La Si O O O O Si La O O La O O La O O La Si O O O O Si La O O La O O La O O La Si O O O O Si La O O La O Tl Cl Tl Cl Tl Cl Tl Cl Tl Cl Tl Cl Tl Cl Tl Cl Tl Cl Tl Cl Tl Cl Tl Cl Tl Cl Tl Cl Tl Cl Tl Cl Tl Cl Tl Cl Tl Cl Tl Cl Tl Cl Tl Cl Tl Cl Tl Cl Tl Cl Tl Cl Tl Cl Tl Cl Tl Cl Tl Cl Tl Cl Tl Cl Tl Cl Tl Cl Tl Cl Tl Cl Tl Cl Tl Cl Tl Cl Tl Cl Tl Cl Tl Cl Tl Cl Tl Cl Tl Cl Tl Cl Tl Cl Tl Cl Tl Cl Tl Cl Tl Cl Tl Cl Tl Cl Tl Cl Tl Cl Tl Cl Tl Cl Tl Cl Tl Cl Tl Cl Tl Cl Tl Cl Tl Cl", "substrate_atoms": 240, "positions_from_the_learned_potential_A": [[-10.25, 12.53, 6.76], [-9.06, 14.27, 7.81], [-3.14, 9.87, 7.55], [-13.0, 7.81, 7.56], [-15.13, 8.63, 7.61], [-10.35, 11.44, 7.92], [-11.22, 15.09, 8.0], [-6.71, 14.22, 8.35], [-9.17, 11.93, 8.98], [-4.68, 11.42, 8.92], [-9.47, 6.11, 9.06], [-4.81, 8.94, 9.24], [-7.18, 9.73, 9.36], [-12.64, 16.5, 9.48], [-6.88, 12.19, 9.76], [-9.12, 5.21, 10.36], [-8.64, 14.05, 10.4], [-10.45, 12.19, 11.12], [-13.08, 7.77, 11.26], [-3.63, 9.79, 11.28], [-8.4, 8.87, 11.31], [-8.85, 15.0, 11.68], [-8.26, 11.36, 11.74], [-5.78, 11.99, 12.0], [-10.1, 14.38, 12.54], [-11.68, 6.22, 12.79], [-7.06, 11.42, 12.84], [-11.58, 8.69, 13.19], [-12.28, 16.59, 13.21], [-6.86, 9.84, 13.25], [-9.48, 5.37, 13.41], [-7.3, 12.38, 14.11], [-10.8, 12.38, 14.15], [-8.93, 14.17, 14.85], [-3.36, 9.84, 15.02], [-12.82, 7.8, 15.06], [-15.08, 8.69, 15.07], [-10.56, 11.42, 15.42], [-11.13, 15.01, 15.48], [-10.65, 5.59, 15.73], [-9.3, 12.0, 16.29], [-4.77, 11.37, 16.54], [-9.38, 6.17, 16.59], [-4.86, 8.9, 16.94], [-7.13, 9.79, 16.96], [-12.54, 16.54, 17.0], [-6.96, 12.22, 17.16], [-9.14, 5.21, 17.87], [-8.6, 14.01, 17.9], [-10.47, 12.22, 18.61], [-13.09, 7.74, 18.77], [-3.62, 9.79, 18.81], [-8.37, 8.9, 18.82], [-8.84, 14.96, 19.18], [-8.27, 11.37, 19.23], [-5.79, 12.0, 19.48], [-10.1, 14.37, 20.03], [-11.68, 6.22, 20.28], [-7.05, 11.4, 20.34], [-11.56, 8.71, 20.71], [-12.26, 16.57, 20.72], [-6.87, 9.83, 20.74], [-9.49, 5.38, 20.86], [-7.3, 12.33, 21.62], [-10.83, 12.37, 21.73], [-8.98, 14.17, 22.34], [-3.2, 9.82, 22.48], [-12.82, 7.82, 22.54], [-15.12, 8.65, 22.7], [-10.5, 11.43, 23.0], [-11.19, 14.98, 23.04], [-10.71, 5.65, 23.07], [-9.21, 12.06, 23.78], [-4.85, 11.23, 23.71], [-9.47, 6.14, 24.03], [-4.8, 8.86, 24.42], [-7.04, 9.68, 24.54], [-12.66, 16.49, 24.53], [-6.84, 12.09, 24.38], [-9.41, 5.07, 25.22], [-0.28, 3.74, 6.76], [0.92, 5.48, 7.81], [-10.16, 9.87, 7.55], [1.03, 7.81, 7.56], [-1.1, 8.63, 7.61], [-0.38, 2.65, 7.92], [-1.25, 6.3, 8.0], [-13.72, 14.22, 8.35], [0.81, 3.13, 8.98], [-11.69, 11.42, 8.92], [-12.43, 14.9, 9.06], [-11.83, 8.94, 9.24], [-14.19, 9.73, 9.36], [-2.66, 7.7, 9.48], [-13.89, 12.19, 9.76], [-12.08, 14.01, 10.36], [1.33, 5.25, 10.4], [-0.47, 3.4, 11.12], [0.95, 7.77, 11.26], [-10.64, 9.79, 11.28], [-15.41, 8.87, 11.31], [1.12, 6.2, 11.68], [-15.27, 11.36, 11.74], [-12.79, 11.99, 12.0], [-0.13, 5.59, 12.54], [2.35, 6.22, 12.79], [-14.07, 11.42, 12.84], [2.44, 8.69, 13.19], [-2.3, 7.8, 13.21], [-13.87, 9.84, 13.25], [-12.44, 14.17, 13.41], [-14.31, 12.38, 14.11], [-0.83, 3.58, 14.15], [1.04, 5.37, 14.85], [-10.37, 9.84, 15.02], [1.2, 7.8, 15.06], [-1.06, 8.69, 15.07], [-0.59, 2.63, 15.42], [-1.16, 6.22, 15.48], [-13.61, 14.38, 15.73], [0.67, 3.2, 16.29], [-11.78, 11.37, 16.54], [-12.34, 14.96, 16.59], [-11.87, 8.9, 16.94], [-14.14, 9.79, 16.96], [-2.57, 7.74, 17.0], [-13.98, 12.22, 17.16], [-12.11, 14.01, 17.87], [1.37, 5.21, 17.9], [-0.5, 3.42, 18.61], [0.94, 7.74, 18.77], [-10.63, 9.79, 18.81], [-15.38, 8.9, 18.82], [1.13, 6.17, 19.18], [-15.28, 11.37, 19.23], [-12.8, 12.0, 19.48], [-0.13, 5.6, 20.03], [2.35, 6.21, 20.28], [-14.07, 11.39, 20.34], [2.47, 8.71, 20.72], [-2.28, 7.77, 20.69], [-13.88, 9.82, 20.75], [-12.44, 14.17, 20.91], [-14.3, 12.31, 21.64], [-0.79, 3.55, 21.63], [1.0, 5.39, 22.31], [-10.29, 9.85, 22.55], [1.25, 7.84, 22.56], [-1.07, 8.64, 22.67], [-0.54, 2.64, 22.94], [-1.2, 6.17, 22.97], [-13.66, 14.38, 23.12], [0.7, 3.32, 23.77], [-11.72, 11.25, 24.09], [-12.46, 14.94, 24.09], [-11.83, 8.79, 24.4], [-14.04, 9.71, 24.53], [-2.61, 7.66, 24.52], [-13.91, 12.08, 24.36], [-12.42, 13.88, 25.31], [-3.24, 12.53, 6.76], [-6.09, 5.48, 7.81], [-0.18, 1.08, 7.55], [-5.99, 7.81, 7.56], [-8.11, 8.63, 7.61], [-3.34, 11.44, 7.92], [-8.26, 6.3, 8.0], [-3.75, 5.42, 8.35], [-2.16, 11.93, 8.98], [-1.72, 2.62, 8.92], [-2.46, 6.11, 9.06], [2.2, 8.94, 9.24], [-0.17, 9.73, 9.36], [-9.67, 7.7, 9.48], [-3.92, 3.39, 9.76], [-2.1, 5.21, 10.36], [-5.68, 5.25, 10.4], [-3.44, 12.19, 11.12], [-6.06, 7.77, 11.26], [-0.67, 1.0, 11.28], [-1.39, 8.87, 11.31], [-5.89, 6.2, 11.68], [-1.24, 11.36, 11.74], [-2.82, 3.19, 12.0], [-7.14, 5.59, 12.54], [-4.66, 6.22, 12.79], [-4.1, 2.63, 12.84], [-4.57, 8.69, 13.19], [-9.31, 7.8, 13.21], [0.15, 9.84, 13.25], [-2.47, 5.37, 13.41], [-4.34, 3.58, 14.11], [-3.79, 12.38, 14.15], [-5.97, 5.37, 14.85], [-0.39, 1.05, 15.02], [-5.81, 7.8, 15.06], [-8.07, 8.69, 15.07], [-3.55, 11.42, 15.42], [-8.17, 6.22, 15.48], [-3.64, 5.59, 15.73], [-2.29, 12.0, 16.29], [-1.8, 2.58, 16.54], [-2.37, 6.17, 16.59], [2.15, 8.9, 16.94], [-0.12, 9.79, 16.96], [-9.58, 7.74, 17.0], [-4.0, 3.42, 17.16], [-2.13, 5.21, 17.87], [-5.64, 5.21, 17.9], [-3.46, 12.22, 18.61], [-6.07, 7.74, 18.77], [-0.66, 0.99, 18.81], [-1.36, 8.9, 18.82], [-5.88, 6.17, 19.18], [-1.26, 11.37, 19.23], [-2.83, 3.2, 19.48], [-7.17, 5.63, 20.01], [-4.67, 6.21, 20.28], [-4.09, 2.59, 20.34], [-4.54, 8.72, 20.71], [-9.32, 7.81, 20.71], [0.15, 9.82, 20.74], [-2.48, 5.39, 20.87], [-4.28, 3.51, 21.64], [-3.74, 12.31, 21.48], [-6.05, 5.43, 22.32], [-0.28, 1.06, 22.54], [-5.78, 7.88, 22.54], [-8.07, 8.68, 22.66], [-3.5, 11.42, 22.82], [-8.23, 6.19, 22.93], [-3.71, 5.67, 23.04], [-6.31, 3.3, 23.61], [-1.82, 2.47, 23.93], [-2.48, 6.12, 24.03], [2.18, 8.88, 24.44], [-0.05, 9.76, 24.5], [-9.62, 7.7, 24.48], [-4.01, 3.3, 24.2], [-2.44, 4.97, 25.13], [-0.37, 4.77, 43.64], [-3.2, 6.23, 43.57], [-1.56, 7.22, 40.98], [-1.98, 3.78, 41.03], [-0.36, 4.77, 38.26], [-3.19, 6.23, 38.26], [-1.57, 7.21, 35.58], [-1.98, 3.79, 35.58], [-0.36, 4.77, 32.9], [-3.19, 6.23, 32.9], [-1.56, 7.14, 30.19], [-2.01, 3.69, 30.15], [-0.56, 3.96, 26.3], [-3.28, 6.25, 27.94], [2.87, 6.72, 43.64], [0.04, 8.18, 43.57], [1.68, 9.17, 40.98], [1.26, 5.74, 41.03], [2.88, 6.72, 38.26], [0.05, 8.19, 38.26], [1.66, 9.16, 35.58], [1.26, 5.74, 35.58], [2.88, 6.72, 32.9], [0.05, 8.19, 32.9], [1.7, 8.92, 30.31], [1.28, 5.7, 30.05], [-13.58, 15.05, 27.5], [1.12, 6.26, 25.45], [-3.6, 2.81, 43.64], [-6.43, 4.28, 43.57], [-4.8, 5.26, 40.98], [-1.17, 10.62, 41.03], [-3.6, 2.81, 38.26], [-6.43, 4.28, 38.26], [-4.81, 5.25, 35.58], [-1.17, 10.63, 35.58], [-3.6, 2.81, 32.9], [-6.43, 4.28, 32.9], [-4.98, 5.25, 30.5], [-1.14, 10.66, 30.02], [-3.61, 3.17, 27.86], [-5.92, 6.19, 25.36], [-6.03, 7.7, 43.64], [-8.86, 9.16, 43.57], [-7.22, 10.15, 40.98], [-7.64, 6.72, 41.03], [-6.02, 7.7, 38.26], [-8.85, 9.16, 38.26], [-7.23, 10.14, 35.58], [-7.64, 6.72, 35.58], [-6.02, 7.7, 32.9], [-8.85, 9.16, 32.9], [-7.27, 10.5, 30.27], [-7.53, 6.8, 29.84], [-5.45, 8.06, 27.9], [-7.16, 11.73, 27.25], [-2.79, 9.65, 43.64], [-5.62, 11.11, 43.57], [-3.99, 12.1, 40.98], [-4.41, 8.67, 41.03], [-2.78, 9.65, 38.26], [-5.62, 11.12, 38.26], [-4.0, 12.09, 35.58], [-4.4, 8.67, 35.58], [-2.78, 9.65, 32.9], [-5.62, 11.12, 32.9], [-3.94, 11.78, 29.41], [-4.31, 8.83, 30.41], [-1.17, 8.47, 26.58], [-3.48, 10.34, 26.7], [-9.26, 5.74, 43.64], [-12.1, 7.21, 43.57], [-10.46, 8.19, 40.98], [-6.83, 13.56, 41.03], [-9.26, 5.74, 38.26], [-12.09, 7.21, 38.26], [-10.47, 8.19, 35.58], [-6.83, 13.56, 35.58], [-9.26, 5.74, 32.9], [-12.09, 7.21, 32.9], [-10.45, 8.41, 30.14], [-6.79, 13.54, 30.4], [-8.3, 8.85, 26.47], [-11.54, 9.28, 27.19], [-11.69, 10.63, 43.64], [-14.52, 12.09, 43.57], [-12.88, 13.08, 40.98], [-13.3, 9.65, 41.03], [-11.68, 10.63, 38.26], [-14.51, 12.09, 38.26], [-12.9, 13.07, 35.58], [-13.3, 9.65, 35.58], [-11.68, 10.63, 32.9], [-14.51, 12.09, 32.9], [-12.94, 12.83, 30.32], [-13.34, 9.63, 30.31], [-10.55, 12.51, 26.49], [-14.34, 11.91, 27.26], [-8.45, 12.58, 43.64], [-11.28, 14.05, 43.57], [-9.65, 15.03, 40.98], [-10.07, 11.6, 41.03], [-8.45, 12.58, 38.26], [-11.28, 14.05, 38.26], [-9.66, 15.03, 35.58], [-10.06, 11.61, 35.58], [-8.45, 12.58, 32.9], [-11.28, 14.05, 32.9], [-9.61, 15.02, 30.29], [-10.08, 11.64, 30.15], [-10.17, 5.85, 27.41], [-8.75, 14.95, 25.53], [-14.93, 8.67, 43.64], [-0.77, 1.34, 43.57], [0.86, 2.33, 40.98], [-12.49, 16.49, 41.03], [-14.92, 8.67, 38.26], [-0.77, 1.35, 38.26], [0.85, 2.32, 35.58], [-12.49, 16.49, 35.58], [-14.92, 8.67, 32.9], [-0.77, 1.35, 32.9], [0.82, 2.23, 29.98], [-12.45, 16.52, 30.25], [-14.73, 8.88, 26.82], [2.57, 9.53, 27.28]], "relaxed_positions_A": [[-10.25, 12.53, 6.76], [-9.06, 14.27, 7.81], [-3.14, 9.87, 7.55], [-13.0, 7.81, 7.56], [-15.13, 8.63, 7.61], [-10.35, 11.44, 7.92], [-11.22, 15.09, 8.0], [-6.71, 14.22, 8.35], [-9.17, 11.93, 8.98], [-4.68, 11.42, 8.92], [-9.47, 6.11, 9.06], [-4.81, 8.94, 9.24], [-7.18, 9.73, 9.36], [-12.64, 16.5, 9.48], [-6.88, 12.19, 9.76], [-9.12, 5.21, 10.36], [-8.64, 14.05, 10.4], [-10.45, 12.19, 11.12], [-13.08, 7.77, 11.26], [-3.63, 9.79, 11.28], [-8.4, 8.87, 11.31], [-8.85, 15.0, 11.68], [-8.26, 11.36, 11.74], [-5.78, 11.99, 12.0], [-10.1, 14.38, 12.54], [-11.68, 6.22, 12.79], [-7.06, 11.42, 12.84], [-11.58, 8.69, 13.19], [-12.28, 16.59, 13.21], [-6.86, 9.84, 13.25], [-9.48, 5.37, 13.41], [-7.3, 12.38, 14.11], [-10.8, 12.38, 14.15], [-8.93, 14.17, 14.85], [-3.36, 9.84, 15.02], [-12.82, 7.8, 15.06], [-15.08, 8.69, 15.07], [-10.56, 11.42, 15.42], [-11.13, 15.01, 15.48], [-10.65, 5.59, 15.73], [-9.3, 12.0, 16.29], [-4.77, 11.37, 16.54], [-9.38, 6.17, 16.59], [-4.86, 8.9, 16.94], [-7.13, 9.79, 16.96], [-12.54, 16.54, 17.0], [-6.96, 12.22, 17.16], [-9.14, 5.21, 17.87], [-8.6, 14.01, 17.9], [-10.47, 12.22, 18.61], [-13.09, 7.74, 18.77], [-3.62, 9.79, 18.81], [-8.37, 8.9, 18.82], [-8.84, 14.96, 19.18], [-8.27, 11.37, 19.23], [-5.79, 12.0, 19.48], [-10.11, 14.38, 20.03], [-11.68, 6.22, 20.29], [-7.05, 11.4, 20.34], [-11.57, 8.71, 20.7], [-12.27, 16.58, 20.73], [-6.88, 9.83, 20.75], [-9.5, 5.37, 20.87], [-7.29, 12.34, 21.63], [-10.82, 12.37, 21.72], [-8.98, 14.18, 22.32], [-3.23, 9.81, 22.5], [-12.82, 7.83, 22.57], [-15.12, 8.64, 22.68], [-10.51, 11.43, 22.99], [-11.19, 14.98, 23.04], [-10.73, 5.64, 23.11], [-9.23, 12.09, 23.79], [-4.84, 11.24, 23.74], [-9.48, 6.14, 24.05], [-4.8, 8.86, 24.4], [-7.05, 9.7, 24.55], [-12.66, 16.49, 24.55], [-6.84, 12.09, 24.4], [-9.44, 5.08, 25.26], [-0.28, 3.74, 6.76], [0.92, 5.48, 7.81], [-10.16, 9.87, 7.55], [1.03, 7.81, 7.56], [-1.1, 8.63, 7.61], [-0.38, 2.65, 7.92], [-1.25, 6.3, 8.0], [-13.72, 14.22, 8.35], [0.81, 3.13, 8.98], [-11.69, 11.42, 8.92], [-12.43, 14.9, 9.06], [-11.83, 8.94, 9.24], [-14.19, 9.73, 9.36], [-2.66, 7.7, 9.48], [-13.89, 12.19, 9.76], [-12.08, 14.01, 10.36], [1.33, 5.25, 10.4], [-0.47, 3.4, 11.12], [0.95, 7.77, 11.26], [-10.64, 9.79, 11.28], [-15.41, 8.87, 11.31], [1.12, 6.2, 11.68], [-15.27, 11.36, 11.74], [-12.79, 11.99, 12.0], [-0.13, 5.59, 12.54], [2.35, 6.22, 12.79], [-14.07, 11.42, 12.84], [2.44, 8.69, 13.19], [-2.3, 7.8, 13.21], [-13.87, 9.84, 13.25], [-12.44, 14.17, 13.41], [-14.31, 12.38, 14.11], [-0.83, 3.58, 14.15], [1.04, 5.37, 14.85], [-10.37, 9.84, 15.02], [1.2, 7.8, 15.06], [-1.06, 8.69, 15.07], [-0.59, 2.63, 15.42], [-1.16, 6.22, 15.48], [-13.61, 14.38, 15.73], [0.67, 3.2, 16.29], [-11.78, 11.37, 16.54], [-12.34, 14.96, 16.59], [-11.87, 8.9, 16.94], [-14.14, 9.79, 16.96], [-2.57, 7.74, 17.0], [-13.98, 12.22, 17.16], [-12.11, 14.01, 17.87], [1.37, 5.21, 17.9], [-0.5, 3.42, 18.61], [0.94, 7.74, 18.77], [-10.63, 9.79, 18.81], [-15.38, 8.9, 18.82], [1.13, 6.17, 19.18], [-15.28, 11.37, 19.23], [-12.8, 12.0, 19.48], [-0.13, 5.59, 20.03], [2.34, 6.22, 20.29], [-14.07, 11.39, 20.35], [2.46, 8.71, 20.71], [-2.29, 7.79, 20.7], [-13.88, 9.82, 20.76], [-12.45, 14.17, 20.91], [-14.29, 12.32, 21.65], [-0.81, 3.57, 21.66], [0.99, 5.39, 22.31], [-10.29, 9.86, 22.56], [1.24, 7.85, 22.58], [-1.08, 8.64, 22.66], [-0.54, 2.65, 22.96], [-1.21, 6.19, 22.99], [-13.67, 14.37, 23.14], [0.71, 3.33, 23.79], [-11.72, 11.27, 24.08], [-12.46, 14.94, 24.1], [-11.83, 8.81, 24.4], [-14.05, 9.73, 24.52], [-2.62, 7.67, 24.55], [-13.91, 12.08, 24.38], [-12.4, 13.89, 25.32], [-3.24, 12.53, 6.76], [-6.09, 5.48, 7.81], [-0.18, 1.08, 7.55], [-5.99, 7.81, 7.56], [-8.11, 8.63, 7.61], [-3.34, 11.44, 7.92], [-8.26, 6.3, 8.0], [-3.75, 5.42, 8.35], [-2.16, 11.93, 8.98], [-1.72, 2.62, 8.92], [-2.46, 6.11, 9.06], [2.2, 8.94, 9.24], [-0.17, 9.73, 9.36], [-9.67, 7.7, 9.48], [-3.92, 3.39, 9.76], [-2.1, 5.21, 10.36], [-5.68, 5.25, 10.4], [-3.44, 12.19, 11.12], [-6.06, 7.77, 11.26], [-0.67, 1.0, 11.28], [-1.39, 8.87, 11.31], [-5.89, 6.2, 11.68], [-1.24, 11.36, 11.74], [-2.82, 3.19, 12.0], [-7.14, 5.59, 12.54], [-4.66, 6.22, 12.79], [-4.1, 2.63, 12.84], [-4.57, 8.69, 13.19], [-9.31, 7.8, 13.21], [0.15, 9.84, 13.25], [-2.47, 5.37, 13.41], [-4.34, 3.58, 14.11], [-3.79, 12.38, 14.15], [-5.97, 5.37, 14.85], [-0.39, 1.05, 15.02], [-5.81, 7.8, 15.06], [-8.07, 8.69, 15.07], [-3.55, 11.42, 15.42], [-8.17, 6.22, 15.48], [-3.64, 5.59, 15.73], [-2.29, 12.0, 16.29], [-1.8, 2.58, 16.54], [-2.37, 6.17, 16.59], [2.15, 8.9, 16.94], [-0.12, 9.79, 16.96], [-9.58, 7.74, 17.0], [-4.0, 3.42, 17.16], [-2.13, 5.21, 17.87], [-5.64, 5.21, 17.9], [-3.46, 12.22, 18.61], [-6.07, 7.74, 18.77], [-0.66, 0.99, 18.81], [-1.36, 8.9, 18.82], [-5.88, 6.17, 19.18], [-1.26, 11.37, 19.23], [-2.83, 3.2, 19.48], [-7.16, 5.63, 20.02], [-4.67, 6.21, 20.28], [-4.09, 2.6, 20.34], [-4.55, 8.72, 20.69], [-9.32, 7.81, 20.72], [0.15, 9.82, 20.76], [-2.48, 5.39, 20.87], [-4.27, 3.52, 21.65], [-3.74, 12.31, 21.5], [-6.05, 5.41, 22.31], [-0.28, 1.07, 22.55], [-5.8, 7.88, 22.55], [-8.08, 8.66, 22.65], [-3.5, 11.42, 22.83], [-8.25, 6.18, 22.96], [-3.71, 5.68, 23.05], [-6.3, 3.29, 23.62], [-1.79, 2.46, 23.99], [-2.49, 6.12, 24.05], [2.18, 8.88, 24.44], [-0.05, 9.76, 24.52], [-9.64, 7.7, 24.51], [-3.99, 3.29, 24.2], [-2.43, 4.96, 25.15], [-0.36, 4.75, 43.55], [-3.2, 6.22, 43.48], [-1.56, 7.21, 40.89], [-1.98, 3.77, 40.94], [-0.36, 4.75, 38.17], [-3.19, 6.22, 38.17], [-1.57, 7.2, 35.49], [-1.98, 3.78, 35.49], [-0.36, 4.75, 32.82], [-3.19, 6.22, 32.82], [-1.53, 7.13, 30.12], [-1.96, 3.62, 30.11], [-0.55, 3.91, 26.27], [-3.29, 6.17, 27.93], [2.87, 6.71, 43.55], [0.04, 8.17, 43.48], [1.68, 9.16, 40.89], [1.26, 5.73, 40.94], [2.88, 6.71, 38.17], [0.05, 8.17, 38.17], [1.67, 9.15, 35.49], [1.26, 5.73, 35.49], [2.88, 6.71, 32.82], [0.05, 8.17, 32.82], [1.72, 8.88, 30.23], [1.3, 5.65, 30.04], [-13.52, 15.0, 27.44], [1.15, 6.26, 25.49], [-3.6, 2.8, 43.55], [-6.43, 4.26, 43.48], [-4.8, 5.25, 40.89], [-1.17, 10.61, 40.94], [-3.59, 2.8, 38.17], [-6.43, 4.26, 38.17], [-4.81, 5.24, 35.49], [-1.16, 10.62, 35.49], [-3.59, 2.8, 32.82], [-6.43, 4.26, 32.82], [-4.97, 5.21, 30.43], [-1.16, 10.68, 29.98], [-3.55, 3.1, 27.84], [-5.91, 6.21, 25.36], [-6.03, 7.68, 43.55], [-8.86, 9.15, 43.48], [-7.22, 10.14, 40.89], [-7.64, 6.7, 40.94], [-6.02, 7.68, 38.17], [-8.85, 9.15, 38.17], [-7.23, 10.13, 35.49], [-7.64, 6.71, 35.49], [-6.02, 7.68, 32.82], [-8.85, 9.15, 32.82], [-7.29, 10.46, 30.16], [-7.56, 6.74, 29.92], [-5.53, 7.96, 27.91], [-7.19, 11.81, 27.27], [-2.79, 9.64, 43.55], [-5.62, 11.1, 43.48], [-3.98, 12.09, 40.89], [-4.4, 8.66, 40.94], [-2.78, 9.64, 38.17], [-5.61, 11.1, 38.17], [-3.99, 12.08, 35.49], [-4.4, 8.66, 35.49], [-2.78, 9.64, 32.82], [-5.61, 11.1, 32.82], [-3.97, 11.73, 29.41], [-4.28, 8.8, 30.36], [-1.17, 8.48, 26.55], [-3.57, 10.24, 26.79], [-9.26, 5.73, 43.55], [-12.09, 7.19, 43.48], [-10.46, 8.18, 40.89], [-6.83, 13.54, 40.94], [-9.26, 5.73, 38.17], [-12.09, 7.2, 38.17], [-10.47, 8.17, 35.49], [-6.83, 13.55, 35.49], [-9.26, 5.73, 32.82], [-12.09, 7.2, 32.82], [-10.49, 8.44, 30.06], [-6.81, 13.52, 30.36], [-8.31, 8.88, 26.47], [-11.54, 9.32, 27.21], [-11.69, 10.62, 43.55], [-14.52, 12.08, 43.48], [-12.88, 13.07, 40.89], [-13.3, 9.64, 40.94], [-11.68, 10.62, 38.17], [-14.51, 12.08, 38.17], [-12.89, 13.06, 35.49], [-13.3, 9.64, 35.49], [-11.68, 10.62, 32.82], [-14.51, 12.08, 32.82], [-12.93, 12.79, 30.2], [-13.35, 9.63, 30.28], [-10.51, 12.48, 26.33], [-14.34, 11.91, 27.27], [-8.45, 12.57, 43.55], [-11.28, 14.03, 43.48], [-9.64, 15.02, 40.89], [-10.07, 11.59, 40.94], [-8.44, 12.57, 38.17], [-11.28, 14.04, 38.17], [-9.66, 15.01, 35.49], [-10.06, 11.59, 35.49], [-8.44, 12.57, 32.82], [-11.28, 14.04, 32.82], [-9.6, 15.02, 30.25], [-10.06, 11.61, 30.14], [-10.2, 5.93, 27.39], [-8.81, 15.02, 25.56], [-14.92, 8.66, 43.55], [-0.77, 1.33, 43.48], [0.87, 2.32, 40.89], [-12.49, 16.47, 40.94], [-14.92, 8.66, 38.17], [-0.76, 1.33, 38.17], [0.85, 2.31, 35.49], [-12.49, 16.48, 35.49], [-14.92, 8.66, 32.82], [-0.76, 1.33, 32.82], [0.83, 2.2, 29.9], [-12.44, 16.51, 30.22], [-14.82, 8.83, 26.72], [2.66, 9.51, 27.29]], "largest_force_eV_per_A": 0.045}, "notes_on_the_results": {"warnings": ["The joined cell has rearranged, moving an atom of Tl in TlCl by 3.4 Å, and another search could end elsewhere.", "The crystals have begun to react or mix, and the values include that. These atoms have lost at least half of their shortest bonds to their own crystal, and are bonded to the other: 4 Cl of TlCl (from Tl to La).", "The comparison with measurements had no search of the whole zone, and took every spin–orbit shift from r²SCAN, so it doesn't test how the edges of TlCl are found here."]}, "run_times": ["structure search with the learned potential PET-MAD and D3 (366 atoms): 1,463 s on 16 vCPUs (AMD EPYC).", "r²SCAN+rVV10 potentials and edges of a bulk crystal in our DFT code, 2 runs (2 to 32 atoms): 4 to 19 s each on 16 vCPUs (AMD EPYC, Intel Xeon).", "HSE06 band edges of a bulk crystal in our DFT code (32 atoms): 12 s on 60 vCPUs (AMD EPYC).", "HSE06 band edges of a bulk crystal in our DFT code (2 atoms): 4 s on 16 vCPUs (AMD EPYC).", "r²SCAN+rVV10 relaxation of a slab in our DFT code (366 atoms): 1,234 s on 60 vCPUs (Intel Xeon).", "r²SCAN+rVV10 single point of a slab in our DFT code (366 atoms): 314 s on 60 vCPUs (AMD EPYC).", "r²SCAN+rVV10 relaxation of a slab in our DFT code, 2 runs (126 to 240 atoms): 189 to 463 s each on 16 vCPUs (AMD EPYC).", "r²SCAN+rVV10 single point of a slab in our DFT code, 2 runs (126 to 240 atoms): 73 to 239 s each on 16 vCPUs (AMD EPYC).", "HSE06 band edges of La₂SiO₅, at listed points and over the zone, in our DFT code (32 atoms): 32 s on 16 vCPUs (AMD EPYC).", "HSE06 band edges of TlCl, at listed points and over the zone, in our DFT code (2 atoms): 6 s on 16 vCPUs (AMD EPYC).", "HSE06 band edges of TlCl over the zone, without and with spin–orbit coupling, each started from r²SCAN, in our DFT code (2 atoms): 19 s on 16 vCPUs (Intel Xeon)."]}